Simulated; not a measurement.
{"series": "Wet etching by water, helped by NH₄⁺, with 3 further water molecules: Si–OSi(OH)₃, with OH or F on the centre", "what_changes": "the number of F groups on the centre", "about": "These values are gathered from the members' own records, and the series may have further members that aren't given here. A pair of members is compared in the methods that have both. The methods disagree on it if two put it in opposite orders, each by more than any stated margin, and it's otherwise too close to tell if one is within that margin. Signs are counted likewise. A percentage is null where the mean size is within the margin. Agreement between methods doesn't show that they're right.", "quantities": [{"quantity": "the free-energy barrier at 25 °C, in kJ/mol, as the largest rise from the separate reactants, their complex or an intermediate", "methods_and_checks": ["Each cluster is a free molecule, whose name gives the bond that breaks after a dash, or as atoms 1 and 2 of its SMILES, and one step's rate isn't a film's etch rate. The functionals' values are def2-TZVPD single points by PySCF 2.15.1, in SMD water unless another continuum is named, on B3LYP-D4's structures, which a learned potential proposed, and with B3LYP-D4's vibrations. Any CCSD(T) is Psi4 1.11's DLPNO, with MP2's correction to the basis limit and ωB97M-V's solvation. The separate reactants are the cluster alone, and the etchant with its waters, each at 1 mol/L but for water, which is pure. Every method's barrier is along the path whose top is the lowest found by ωB97M-V, though it may start from a minimum beside that path, and every method's highest free energy is on that same path, which needn't be the lowest by the other methods. These calculations missed their check against measurements. ωB97M-V's barriers are 13 kJ/mol (17%) off on average for molecules in water, and order 49 of 53 clearly different pairs rightly, but its differences are about as far off as the measured ones are large. Against films' etch rates it's 27 kJ/mol (30%) off for Si, Ge and their compounds, and 44 (54%) too low for metals' oxides. It orders only 24 of 35 clear pairs of films rightly, and wrongly makes nitride faster than silica in dilute HF, and Ge slower than Si in H₂O₂.", "Water's own path also runs in such a bath, so a barrier above water's doesn't mean that this etchant slows the step."], "members": [{"member": "Si(OH)₃–OSi(OH)₃", "note": "Associative.", "ωB97M-V": 92.2, "PBE0-D3(BJ)": 83.6, "r²SCAN-D4": 72.9, "LC-ωPBE-D3(BJ)": 91.6, "ωB97M-V in C-PCM": 92.6}, {"member": "Si(OH)₂F–OSi(OH)₃", "note": "Associative.", "ωB97M-V": 69.0, "PBE0-D3(BJ)": 60.5, "r²SCAN-D4": 52.2, "LC-ωPBE-D3(BJ)": 67.1, "ωB97M-V in C-PCM": 74.4}, {"member": "SiF₃–OSi(OH)₃", "note": "Associative.", "ωB97M-V": 48.0, "PBE0-D3(BJ)": 46.9, "r²SCAN-D4": 36.5, "LC-ωPBE-D3(BJ)": 52.7, "ωB97M-V in C-PCM": 55.9}], "agreement": {"margin": 4.0, "all methods": {"on_each_member's_sign": {"agree": 3, "disagree": 0}, "on_each_pair's_order": {"agree": 3, "disagree": 0}}, "PBE0-D3(BJ) against ωB97M-V": {"on_each_member's_sign": {"agree": 3, "disagree": 0}, "on_each_pair's_order": {"agree": 3, "disagree": 0}, "mean_difference": -6.07, "mean_absolute_difference_as_percent_of_the_mean_size": 8.7, "mean_absolute_difference_in_changes_between_members_as_percent_of_their_mean_size": 17.0}, "r²SCAN-D4 against ωB97M-V": {"on_each_member's_sign": {"agree": 3, "disagree": 0}, "on_each_pair's_order": {"agree": 3, "disagree": 0}, "mean_difference": -15.9, "mean_absolute_difference_as_percent_of_the_mean_size": 22.8, "mean_absolute_difference_in_changes_between_members_as_percent_of_their_mean_size": 17.6}, "LC-ωPBE-D3(BJ) against ωB97M-V": {"on_each_member's_sign": {"agree": 3, "disagree": 0}, "on_each_pair's_order": {"agree": 3, "disagree": 0}, "mean_difference": 0.733, "mean_absolute_difference_as_percent_of_the_mean_size": 3.4, "mean_absolute_difference_in_changes_between_members_as_percent_of_their_mean_size": 14.9}, "ωB97M-V in C-PCM against ωB97M-V": {"on_each_member's_sign": {"agree": 3, "disagree": 0}, "on_each_pair's_order": {"agree": 3, "disagree": 0}, "mean_difference": 4.57, "mean_absolute_difference_as_percent_of_the_mean_size": 6.5, "mean_absolute_difference_in_changes_between_members_as_percent_of_their_mean_size": 17.0}}}, {"quantity": "the path's highest free energy above the separate reactants at 25 °C, in kJ/mol", "methods_and_checks": ["Each cluster is a free molecule, whose name gives the bond that breaks after a dash, or as atoms 1 and 2 of its SMILES, and one step's rate isn't a film's etch rate. The functionals' values are def2-TZVPD single points by PySCF 2.15.1, in SMD water unless another continuum is named, on B3LYP-D4's structures, which a learned potential proposed, and with B3LYP-D4's vibrations. Any CCSD(T) is Psi4 1.11's DLPNO, with MP2's correction to the basis limit and ωB97M-V's solvation. The separate reactants are the cluster alone, and the etchant with its waters, each at 1 mol/L but for water, which is pure. Every method's barrier is along the path whose top is the lowest found by ωB97M-V, though it may start from a minimum beside that path, and every method's highest free energy is on that same path, which needn't be the lowest by the other methods. These calculations missed their check against measurements. ωB97M-V's barriers are 13 kJ/mol (17%) off on average for molecules in water, and order 49 of 53 clearly different pairs rightly, but its differences are about as far off as the measured ones are large. Against films' etch rates it's 27 kJ/mol (30%) off for Si, Ge and their compounds, and 44 (54%) too low for metals' oxides. It orders only 24 of 35 clear pairs of films rightly, and wrongly makes nitride faster than silica in dilute HF, and Ge slower than Si in H₂O₂.", "Water's own path also runs in such a bath, so a barrier above water's doesn't mean that this etchant slows the step."], "members": [{"member": "Si(OH)₃–OSi(OH)₃", "ωB97M-V": 92.2, "PBE0-D3(BJ)": 83.6, "r²SCAN-D4": 72.9, "LC-ωPBE-D3(BJ)": 91.6, "ωB97M-V in C-PCM": 92.6}, {"member": "Si(OH)₂F–OSi(OH)₃", "ωB97M-V": 69.0, "PBE0-D3(BJ)": 60.5, "r²SCAN-D4": 52.2, "LC-ωPBE-D3(BJ)": 67.1, "ωB97M-V in C-PCM": 74.4}, {"member": "SiF₃–OSi(OH)₃", "ωB97M-V": 48.0, "PBE0-D3(BJ)": 46.9, "r²SCAN-D4": 36.5, "LC-ωPBE-D3(BJ)": 52.7, "ωB97M-V in C-PCM": 55.9}], "agreement": {"margin": 4.0, "all methods": {"on_each_member's_sign": {"agree": 3, "disagree": 0}, "on_each_pair's_order": {"agree": 3, "disagree": 0}}, "PBE0-D3(BJ) against ωB97M-V": {"on_each_member's_sign": {"agree": 3, "disagree": 0}, "on_each_pair's_order": {"agree": 3, "disagree": 0}, "mean_difference": -6.07, "mean_absolute_difference_as_percent_of_the_mean_size": 8.7, "mean_absolute_difference_in_changes_between_members_as_percent_of_their_mean_size": 17.0}, "r²SCAN-D4 against ωB97M-V": {"on_each_member's_sign": {"agree": 3, "disagree": 0}, "on_each_pair's_order": {"agree": 3, "disagree": 0}, "mean_difference": -15.9, "mean_absolute_difference_as_percent_of_the_mean_size": 22.8, "mean_absolute_difference_in_changes_between_members_as_percent_of_their_mean_size": 17.6}, "LC-ωPBE-D3(BJ) against ωB97M-V": {"on_each_member's_sign": {"agree": 3, "disagree": 0}, "on_each_pair's_order": {"agree": 3, "disagree": 0}, "mean_difference": 0.733, "mean_absolute_difference_as_percent_of_the_mean_size": 3.4, "mean_absolute_difference_in_changes_between_members_as_percent_of_their_mean_size": 14.9}, "ωB97M-V in C-PCM against ωB97M-V": {"on_each_member's_sign": {"agree": 3, "disagree": 0}, "on_each_pair's_order": {"agree": 3, "disagree": 0}, "mean_difference": 4.57, "mean_absolute_difference_as_percent_of_the_mean_size": 6.5, "mean_absolute_difference_in_changes_between_members_as_percent_of_their_mean_size": 17.0}}}]}